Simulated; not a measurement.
{"formula": "Bi14O20(SeO4)", "space_group": "P1", "property": "effective masses", "method": {"name": "r²SCAN without spin–orbit coupling or phonons, as the bare bands' conductivity masses, averaged over each edge's carriers at 300 K", "program": "The DFT code and BoltzTraP2 26.3.1"}, "notes": ["A carrier's mass is the harmonic mean over directions.", "The distance to the next band is the least at one k-point, among the states within 0.1 eV of the edge.", "Spin–orbit coupling on its heavy atoms can change the masses markedly.", "Coordinates of k are in the reciprocal axes of the conventional cell.", "The remaining notes are on the crystal's structure and ground state.", "With spin–orbit coupling a gap in r²SCAN is usually too narrow, so it needn't be nearer the real one than the gap without."], "caution": "Some of these results are doubtful; see the notes after them.", "structure": {"cell": {"a": 8.755, "b": 8.754, "c": 10.58, "alpha": 65.84, "beta": 65.64, "gamma": 89.68}, "sites": [["Bi", "1a", 0, 0, 0], ["Bi", "1a", 0.0261, 0.4923, 0.6618], ["Bi", "1a", 0.1148, 0.9327, 0.3511], ["Bi", "1a", 0.195, 0.4067, 0.9978], ["Bi", "1a", 0.2485, 0.8349, 0.6611], ["Bi", "1a", 0.3363, 0.3382, 0.3228], ["Bi", "1a", 0.4034, 0.8052, 0.0038], ["Bi", "1a", 0.5328, 0.7496, 0.3191], ["Bi", "1a", 0.5975, 0.2137, 0.9991], ["Bi", "1a", 0.6787, 0.7162, 0.6656], ["Bi", "1a", 0.7429, 0.1468, 0.3222], ["Bi", "1a", 0.8096, 0.6212, 0.9772], ["Bi", "1a", 0.9036, 0.0599, 0.6654], ["Bi", "1a", 0.9375, 0.5533, 0.3202], ["Se", "1a", 0.4727, 0.3047, 0.6339], ["O", "1a", 0.0068, 0.8783, 0.8196], ["O", "1a", 0.0722, 0.5804, 0.816], ["O", "1a", 0.0883, 0.3988, 0.4189], ["O", "1a", 0.1357, 0.7681, 0.1738], ["O", "1a", 0.1605, 0.0331, 0.5096], ["O", "1a", 0.2257, 0.7324, 0.5079], ["O", "1a", 0.2671, 0.2491, 0.6884], ["O", "1a", 0.2891, 0.2733, 0.1692], ["O", "1a", 0.349, 0.6495, 0.9065], ["O", "1a", 0.4697, 0.6052, 0.154], ["O", "1a", 0.4694, 0.9471, 0.1637], ["O", "1a", 0.4985, 0.4522, 0.6872], ["O", "1a", 0.5518, 0.1386, 0.7086], ["O", "1a", 0.5748, 0.387, 0.4425], ["O", "1a", 0.5854, 0.9028, 0.4181], ["O", "1a", 0.6457, 0.2768, 0.1508], ["O", "1a", 0.7072, 0.8192, 0.8223], ["O", "1a", 0.7678, 0.518, 0.8181], ["O", "1a", 0.7994, 0.7849, 0.1483], ["O", "1a", 0.8477, 0.1564, 0.9055], ["O", "1a", 0.8627, 0.9763, 0.5076], ["O", "1a", 0.9225, 0.6751, 0.5075], ["O", "1a", 0.9592, 0.0896, 0.1767], ["O", "1a", 0.9791, 0.4582, 0.1481]], "relaxed_in": "r²SCAN", "starting_structure": "a guess, made by putting other elements into another crystal's structure, and relaxing or resizing it with learned potentials"}, "values": {"electron_mass_mₑ": 1.5, "electron_masses_by_direction_mₑ": {"at 13° from the normal to the bc plane": 1.4, "at 11° from b": 1.4, "at 17° from the normal to the ab plane": 1.7}, "electron_density_of_states_mass_mₑ": 2.4, "effective_density_of_conduction_states_at_300_K_per_cm3": 9.2e+19, "conduction_bottom_at": "near k = (0.01, −0.01, 0.2)", "distance_to_the_next_conduction_band_eV": 0.09, "hole_mass_mₑ": 6.0, "hole_masses_by_direction_mₑ": {"at 10° from b": 4.9, "at 19° from the normal to the ab plane": 6.2, "at 16° from a": 7.7}, "hole_density_of_states_mass_mₑ": 6.2, "effective_density_of_valence_states_at_300_K_per_cm3": 3.9e+20, "valence_top_at": "near k = (0.01, −0.01, 0.2)", "distance_to_the_next_valence_band_eV": 0.01}, "ground_state": {"method": "r²SCAN", "program": "dft", "energy_above_hull_meV_per_atom": 0, "magnetic_order": "none"}, "notes_on_the_results": {"notes": ["The remaining notes are on the crystal's structure and ground state.", "The ground state's band edges weren't searched for again with spin–orbit coupling, so its gap with that may be too wide.", "Without spin–orbit coupling, a wide gap in r²SCAN of an oxide of Bi is typically within about 10% of the measured edge of absorption."], "on_the_method": {"known_error": "We have no test on bands as narrow as its holes', whose masses depend strongly on the functional, and whose real carriers often hop as small polarons."}}, "run_times": {"this_property": ["r²SCAN single point with band energies, 6 runs (39 atoms, 3×3×3 k-mesh): from 27 s (bands at 2 k-points) to 4.2 min (bands at 320 k-points) on 16 vCPUs (AMD EPYC), summing to 16 min.", "BoltzTraP2, band interpolation and Boltzmann transport (39 atoms, 11 bands, 569 irreducible k-points): 6 s on 4 vCPUs (AMD EPYC).", "Together these used 4.3 vCPU-hours."]}}